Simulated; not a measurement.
{"material": "P4₂/nmc ZrO₂(100) on F-43m CdSe(110)", "family": "junctions of semiconductors and insulators", "design": {"substrate": "CdSe F-43m", "film": "ZrO2 P4_2/nmc", "fit": 1}, "method": "One abrupt interface between two stoichiometric slabs in vacuum, at 0 K, with the film strained to the substrate. Indices are on the axes of each space group's standard setting. Each crystal was relaxed beforehand in r²SCAN+rVV10 in VASP. The learned potential PET-MAD ranked its faces and endings, and with D3 chose the arrangement, and but for magnetic metals and some other magnets set the film's thinning and inner displacements and each slab's far face, which DFT holds as they are. r²SCAN+rVV10 in our DFT code (PAW, 480 eV, dipole correction) relaxed up to 6 Å on each side of the interface, and the same atoms of each slab alone, for up to three pairs of endings. The values are those of the pair with the highest work of separation less the cost of its two cuts, which is the potential's less what the bare slabs gain in DFT. Band edges are those of the unstrained bulk crystals in HSE06, plus any spin–orbit shift from r²SCAN in VASP, lined up by the atoms' potentials in each slab's middle, and followed to the interface along any field there.", "check_against_measurements": {"summary": "The valence offsets were compared with published measurements on 103 pairs, whatever face was measured, and the conduction offsets on 40, many of them derived from measured gaps. They were 0.91 and 0.93 eV off (root mean square). Half of the valence offsets were within 0.38 eV, but 19 missed by over 1 eV, and the worst by 3.9 eV. Sorted afterwards, those with a face that is said to be made neutral by a partly filled plane, or with a warning of a field, did no better than predicting no change, and those with a gap of over 6 eV were about 1.2 eV off. The work and the dipole are unchecked. About a fifth of the library was added after this comparison: most of its magnets, ordered alloys and semimetals, every crystal of over 24 atoms, and those with Pr, Nd or a noble gas.", "properties": {"valence offset": {"bar": "missed, with a mean error in a change of 0.92 eV, against a bar of 0.35 and 1.76 for predicting no change", "least_change_taken_as_resolved": "0.95 eV"}, "conduction offset": {"bar": "missed, with a mean error in a change of 0.70 eV, against a bar of 0.35 and 1.42 for predicting no change", "least_change_taken_as_resolved": "0.95 eV"}}}, "known_limit": "Our DFT code often warns that a k-mesh, which is shifted off Γ, lacks the crystal's symmetry. For 107 bulk crystals with that warning, the HSE06 gaps were within 0.1 eV of VASP's. Its effect on the slabs is untested.", "warnings": ["Nothing tests how far the two crystals would react in time, or whether this interface could be grown. Other faces, endings or oxygen contents can give very different values."], "caution": "Some of these results are doubtful; see the notes after them.", "substrate": {"formula": "CdSe", "space_group": "F-43m", "lattice_lengths_A": [6.111, 6.111, 6.111], "face": "(110)", "cells_in_the_ending": 1, "outer_planes_before_relaxing": "CdSe, CdSe at 2.2 Å", "on_the_relaxed_bare_face": "each element's outermost atom lies at a depth of 0.0 Å for Se and 0.7 Å for Cd", "hse06_gap_eV": 1.39, "r2scan_rvv10_gap_without_spin_orbit_coupling_eV": 1.01, "spin_orbit_coupling_included": true, "bare_ionisation_energy_eV": 6.18, "bare_electron_affinity_eV": 4.79}, "film": {"formula": "ZrO2", "space_group": "P4_2/nmc", "lattice_lengths_A": [3.596, 3.596, 5.201], "face": "(100)", "cells_in_the_ending": 1, "outer_planes_before_relaxing": "ZrO₂, ZrO₂ at 1.8 Å", "on_the_relaxed_bare_face": "each element's outermost atom lies at a depth of 0.0 Å for O and 0.3 Å for Zr", "note": "The lattice lengths are the unstrained crystal's, and the bare levels the strained film's.", "hse06_gap_eV": 5.69, "r2scan_rvv10_gap_without_spin_orbit_coupling_eV": 4.58, "spin_orbit_coupling_included": true, "bare_ionisation_energy_eV": 6.9, "bare_electron_affinity_eV": 1.21}, "fit": "3 cells of ZrO₂(100) on 2 of CdSe(110), with [011] along [001], in 52.8 Å² and 143 atoms; the film is strained by −1.9% and −4.1% in the plane and +1.8% along its normal", "values": {"valence_offset_eV": -2.57, "conduction_offset_eV": 1.73, "work_of_separation_J_per_m2": 0.7, "shortest_distance_across_A": 2.23, "interface_dipole_eV": -1.85, "alignment": "straddling (type I), with the lower conduction edge in CdSe and the higher valence edge in CdSe"}, "standard_errors": {}, "definitions": {"valence_offset_eV": "The film's valence edge less the substrate's.", "conduction_offset_eV": "The film's conduction edge less the substrate's.", "work_of_separation_J_per_m2": "The energy to part the interface into two relaxed slabs, with the film still strained.", "shortest_distance_across_A": "The shortest distance between an atom of the substrate and one of the film.", "interface_dipole_eV": "How far joining raises the film's levels against the substrate's, from where a common vacuum level puts them."}, "search": ["the learned potential PET-MAD, with D3's dispersion, relaxed 32 placings, and has a work of separation of 0.77 J/m² for this one", "CdSe ends, before relaxing and in one cell of its face, in CdSe, CdSe at 2.2 Å", "ZrO₂ ends, before relaxing and in one cell of its face, in ZrO₂, ZrO₂ at 1.8 Å"], "other_endings": [], "bonding": "shortest distance across 2.23 Å (O–Cd, the film's atom first); contacts within 1.17 times their covalent radii and 0.7 Å of both atoms' shortest: O–Cd 5.7 per nm² at 2.23–2.31 Å, Zr–Se 3.8 per nm² at 2.76–2.80 Å", "structure": {"cell_A": [[0.0, 6.111, 0.0], [-8.642, 0.0, 0.0], [0.0, 0.0, 56.0]], "symbols": "Cd Se Cd Se Cd Se Cd Se Cd Se Cd Se Cd Se Cd Se Cd Se Cd Se Cd Se Cd Se Cd Se Cd Se Cd Se Cd Se Cd Se Cd Se Cd Se Cd Se Cd Se Cd Se Zr O O Zr O O Zr O O Zr O O Zr O O Zr O O Zr O O Zr O O Zr O O Zr O O Zr O O Zr O O Zr O O Zr O O Zr O O Zr O O Zr O O Zr O O Zr O O Zr O O Zr O O Zr O O Zr O O Zr O O Zr O O Zr O O Zr O O Zr O O Zr O O Zr O O Zr O O Zr O O Zr O O", "substrate_atoms": 44, "positions_from_the_learned_potential_A": [[-4.32, 0.48, 7.69], [-2.15, 1.69, 6.96], [-2.16, 3.07, 9.18], [-4.32, 4.6, 9.35], [-4.32, 0.04, 11.51], [-2.16, 1.57, 11.42], [-2.16, 3.06, 13.62], [-4.32, 4.58, 13.62], [-4.32, 0.0, 15.78], [-2.16, 1.53, 15.78], [-2.16, 3.06, 17.94], [-4.32, 4.58, 17.94], [-4.32, 0.0, 20.1], [-2.16, 1.53, 20.1], [-2.16, 3.06, 22.26], [-4.32, 4.58, 22.26], [-4.21, 0.1, 24.41], [-2.08, 1.6, 24.44], [-2.14, 3.11, 26.73], [-4.37, 4.46, 26.39], [-5.25, 5.29, 28.67], [-2.29, 0.87, 28.06], [-8.64, 0.48, 7.69], [-6.48, 1.69, 6.96], [-6.48, 3.07, 9.18], [-8.64, 4.6, 9.35], [-8.64, 0.04, 11.51], [-6.48, 1.57, 11.42], [-6.48, 3.06, 13.62], [0.0, 4.58, 13.62], [0.0, 0.0, 15.78], [-6.48, 1.53, 15.78], [-6.48, 3.06, 17.94], [0.0, 4.58, 17.94], [0.0, 0.0, 20.1], [-6.48, 1.53, 20.1], [-6.48, 3.06, 22.26], [0.0, 4.58, 22.26], [-0.15, 5.92, 24.59], [-6.57, 1.28, 24.18], [-6.62, 3.12, 25.96], [-8.56, 4.56, 26.91], [-8.47, 1.2, 28.62], [-6.01, 1.63, 28.1], [-5.6, 2.2, 48.73], [-7.69, 2.3, 49.04], [-6.29, 4.28, 48.98], [-8.46, 1.21, 47.34], [-6.34, 1.15, 47.13], [-4.91, 3.18, 47.11], [-5.45, 2.41, 45.19], [-7.48, 2.6, 45.22], [-6.03, 4.65, 45.3], [-8.32, 1.41, 43.45], [-6.26, 1.27, 43.45], [-4.83, 3.29, 43.45], [-5.43, 2.44, 41.62], [-7.5, 2.57, 41.62], [-6.04, 4.62, 41.62], [-8.32, 1.41, 39.78], [-6.26, 1.27, 39.78], [-4.83, 3.29, 39.78], [-5.43, 2.44, 37.95], [-7.5, 2.57, 37.95], [-6.04, 4.62, 37.95], [-8.32, 1.41, 36.12], [-6.26, 1.27, 36.12], [-4.83, 3.29, 36.12], [-5.44, 2.44, 34.35], [-7.5, 2.55, 34.25], [-6.04, 4.62, 34.33], [-8.36, 1.36, 32.4], [-6.26, 1.24, 32.36], [-4.94, 3.34, 32.49], [-5.52, 2.31, 30.76], [-7.71, 2.47, 30.65], [-6.19, 4.41, 30.47], [-8.48, 4.24, 48.73], [-1.93, 4.33, 49.04], [-0.53, 0.2, 48.98], [-2.7, 3.24, 47.34], [-0.58, 3.19, 47.13], [-7.79, 5.22, 47.11], [-8.33, 4.45, 45.19], [-1.72, 4.64, 45.22], [-0.27, 0.58, 45.3], [-2.56, 3.44, 43.45], [-0.5, 3.31, 43.45], [-7.71, 5.33, 43.45], [-8.31, 4.47, 41.62], [-1.74, 4.6, 41.62], [-0.28, 0.55, 41.62], [-2.56, 3.44, 39.78], [-0.5, 3.31, 39.78], [-7.71, 5.33, 39.78], [-8.31, 4.47, 37.95], [-1.74, 4.6, 37.95], [-0.28, 0.55, 37.95], [-2.56, 3.44, 36.12], [-0.5, 3.31, 36.12], [-7.71, 5.33, 36.12], [-8.33, 4.46, 34.36], [-1.73, 4.62, 34.38], [-0.28, 0.54, 34.29], [-2.66, 3.36, 32.31], [-0.56, 3.32, 32.51], [-7.66, 5.28, 32.51], [-8.43, 4.37, 30.87], [-1.83, 4.46, 30.58], [-0.3, 0.31, 30.65], [-2.72, 0.17, 48.73], [-4.81, 0.26, 49.04], [-3.41, 2.24, 48.98], [-5.58, 5.28, 47.34], [-3.46, 5.22, 47.13], [-2.03, 1.14, 47.11], [-2.57, 0.37, 45.19], [-4.6, 0.56, 45.22], [-3.15, 2.62, 45.3], [-5.44, 5.48, 43.45], [-3.38, 5.35, 43.45], [-1.95, 1.25, 43.45], [-2.55, 0.4, 41.62], [-4.62, 0.53, 41.62], [-3.16, 2.58, 41.62], [-5.44, 5.48, 39.78], [-3.38, 5.35, 39.78], [-1.95, 1.25, 39.78], [-2.55, 0.4, 37.95], [-4.62, 0.53, 37.95], [-3.16, 2.58, 37.95], [-5.44, 5.48, 36.12], [-3.38, 5.35, 36.12], [-1.95, 1.25, 36.12], [-2.56, 0.38, 34.34], [-4.64, 0.53, 34.25], [-3.18, 2.59, 34.26], [-5.46, 5.4, 32.38], [-3.36, 5.32, 32.48], [-1.91, 1.23, 32.45], [-2.57, 0.32, 30.75], [-4.65, 0.28, 30.59], [-3.42, 2.41, 30.71]], "relaxed_positions_A": [[-4.32, 0.48, 7.69], [-2.15, 1.69, 6.96], [-2.16, 3.07, 9.18], [-4.32, 4.6, 9.35], [-4.32, 0.04, 11.51], [-2.16, 1.57, 11.42], [-2.16, 3.06, 13.62], [-4.32, 4.58, 13.62], [-4.32, 0.0, 15.78], [-2.16, 1.53, 15.78], [-2.16, 3.06, 17.94], [-4.32, 4.58, 17.94], [-4.32, 0.0, 20.1], [-2.16, 1.53, 20.1], [-2.16, 3.06, 22.26], [-4.32, 4.58, 22.26], [-4.22, 0.09, 24.4], [-2.09, 1.6, 24.44], [-2.14, 3.1, 26.72], [-4.37, 4.47, 26.42], [-5.27, 5.3, 28.69], [-2.37, 0.89, 28.11], [-8.64, 0.48, 7.69], [-6.48, 1.69, 6.96], [-6.48, 3.07, 9.18], [-8.64, 4.6, 9.35], [-8.64, 0.04, 11.51], [-6.48, 1.57, 11.42], [-6.48, 3.06, 13.62], [0.0, 4.58, 13.62], [0.0, 0.0, 15.78], [-6.48, 1.53, 15.78], [-6.48, 3.06, 17.94], [0.0, 4.58, 17.94], [0.0, 0.0, 20.1], [-6.48, 1.53, 20.1], [-6.48, 3.06, 22.26], [0.0, 4.58, 22.26], [-0.14, 5.93, 24.55], [-6.56, 1.29, 24.19], [-6.59, 3.11, 25.98], [-8.57, 4.57, 26.85], [-8.52, 1.05, 28.55], [-6.08, 1.63, 28.16], [-5.59, 2.21, 48.8], [-7.68, 2.3, 49.11], [-6.28, 4.28, 49.05], [-8.45, 1.21, 47.41], [-6.33, 1.15, 47.21], [-4.9, 3.18, 47.18], [-5.44, 2.41, 45.26], [-7.47, 2.6, 45.29], [-6.02, 4.66, 45.38], [-8.31, 1.41, 43.52], [-6.25, 1.28, 43.52], [-4.82, 3.29, 43.52], [-5.42, 2.44, 41.69], [-7.49, 2.57, 41.69], [-6.03, 4.62, 41.69], [-8.31, 1.41, 39.86], [-6.25, 1.28, 39.86], [-4.82, 3.29, 39.86], [-5.42, 2.44, 38.03], [-7.49, 2.57, 38.03], [-6.03, 4.62, 38.03], [-8.31, 1.41, 36.2], [-6.25, 1.28, 36.2], [-4.82, 3.29, 36.2], [-5.43, 2.44, 34.41], [-7.48, 2.56, 34.32], [-6.03, 4.64, 34.39], [-8.35, 1.35, 32.44], [-6.23, 1.23, 32.45], [-4.93, 3.34, 32.54], [-5.52, 2.3, 30.82], [-7.69, 2.46, 30.76], [-6.19, 4.4, 30.52], [-8.47, 4.24, 48.8], [-1.92, 4.34, 49.11], [-0.52, 0.2, 49.05], [-2.69, 3.25, 47.41], [-0.57, 3.19, 47.21], [-7.78, 5.22, 47.18], [-8.32, 4.45, 45.26], [-1.71, 4.64, 45.29], [-0.26, 0.58, 45.38], [-2.55, 3.45, 43.52], [-0.49, 3.31, 43.52], [-7.7, 5.33, 43.52], [-8.3, 4.48, 41.69], [-1.73, 4.61, 41.69], [-0.27, 0.55, 41.69], [-2.55, 3.45, 39.86], [-0.49, 3.31, 39.86], [-7.7, 5.33, 39.86], [-8.3, 4.48, 38.03], [-1.73, 4.61, 38.03], [-0.27, 0.55, 38.03], [-2.55, 3.45, 36.2], [-0.49, 3.31, 36.2], [-7.7, 5.33, 36.2], [-8.32, 4.46, 34.42], [-1.72, 4.63, 34.46], [-0.27, 0.55, 34.36], [-2.66, 3.36, 32.37], [-0.56, 3.33, 32.59], [-7.66, 5.28, 32.56], [-8.43, 4.36, 30.94], [-1.84, 4.45, 30.65], [-0.3, 0.3, 30.68], [-2.71, 0.17, 48.8], [-4.8, 0.26, 49.11], [-3.4, 2.24, 49.05], [-5.57, 5.28, 47.41], [-3.45, 5.23, 47.21], [-2.02, 1.15, 47.18], [-2.56, 0.38, 45.26], [-4.59, 0.57, 45.29], [-3.14, 2.62, 45.38], [-5.43, 5.48, 43.52], [-3.37, 5.35, 43.52], [-1.94, 1.26, 43.52], [-2.54, 0.4, 41.69], [-4.61, 0.53, 41.69], [-3.15, 2.59, 41.69], [-5.43, 5.48, 39.86], [-3.37, 5.35, 39.86], [-1.94, 1.26, 39.86], [-2.54, 0.4, 38.03], [-4.61, 0.53, 38.03], [-3.15, 2.59, 38.03], [-5.43, 5.48, 36.2], [-3.37, 5.35, 36.2], [-1.94, 1.26, 36.2], [-2.55, 0.38, 34.39], [-4.62, 0.54, 34.34], [-3.16, 2.6, 34.33], [-5.45, 5.39, 32.42], [-3.35, 5.33, 32.55], [-1.9, 1.23, 32.5], [-2.57, 0.32, 30.81], [-4.65, 0.27, 30.64], [-3.42, 2.4, 30.78]], "largest_force_eV_per_A": 0.052}, "notes_on_the_results": {"warnings": ["The joined cell has rearranged, moving an atom of Cd in CdSe by 1.2 Å, and another search could end elsewhere."]}, "run_times": ["structure search with the learned potential PET-MAD and D3 (143 atoms): 399 s on 16 vCPUs (AMD EPYC).", "r²SCAN+rVV10 potentials and edges of a bulk crystal in our DFT code, 2 runs (2 to 6 atoms): 4 to 6 s each on 16 vCPUs (AMD EPYC, Intel Xeon).", "HSE06 band edges of a bulk crystal in our DFT code, 2 runs (2 to 6 atoms): 6 to 11 s each on 16 vCPUs (AMD EPYC, Intel Xeon).", "r²SCAN+rVV10 relaxation of a slab in our DFT code, 3 runs (44 to 143 atoms): 33 to 976 s each on 16 vCPUs (AMD EPYC, Intel Xeon).", "r²SCAN+rVV10 single point of a slab in our DFT code, 3 runs (44 to 143 atoms): 53 to 333 s each on 16 vCPUs (AMD EPYC)."]}